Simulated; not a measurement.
{"material": "Pnnm CuSe₂(010) on Fddd Sc₂S₃(001)", "family": "metals on semiconductors and insulators", "design": {"substrate": "Sc2S3", "film": "CuSe2", "fit": 1}, "method": "One abrupt interface between two stoichiometric slabs in vacuum, at 0 K, with the film strained to the substrate. Indices are on the axes of each space group's standard setting. Each crystal was relaxed beforehand in r²SCAN+rVV10 in VASP. The learned potential PET-MAD ranked its faces and endings, and with D3 chose the arrangement, and but for magnetic metals and some other magnets set the film's thinning and inner displacements and each slab's far face, which DFT holds as they are. r²SCAN+rVV10 in our DFT code (PAW, 480 eV, dipole correction) relaxed up to 6 Å on each side of the interface, and the same atoms of each slab alone, for up to three pairs of endings. The values are those of the pair with the highest work of separation less the cost of its two cuts, which is the potential's less what the bare slabs gain in DFT. Band edges are those of the unstrained bulk crystals in HSE06, plus any spin–orbit shift from r²SCAN in VASP, lined up by the atoms' potentials in each slab's middle, and followed to the interface along any field there.", "check_against_measurements": {"summary": "The barriers were compared with published measurements on 249 pairs, whatever face was measured and with a pair's two barriers related by its measured gap, and were 0.45 eV off for electrons and 0.53 for holes (root mean square), with the largest misses on wide gaps. Their differences between two substrates under one metal beat predicting none, though for electrons only narrowly without the gaps of over 5 eV, but those between two metals on one substrate didn't: they were 0.44 eV off against 0.38, though 70% of those measured at 0.2 eV or more had the right sign. The works were compared with those of 62 pairs, mostly from liquid drops on ceramics or glass and then raised by 28% (the median by which the solid metals' calculated surface energies exceed their liquids' measured surface tensions), and were 0.76 J/m² too high on average, most of all on nitrides, SiC and diamond, and their differences were worse than predicting none (1.04 against 0.54 J/m²). The dipole is unchecked. Where two metals' barriers were calculated to differ by 0.65 eV or more, the measured difference was typically a third of that, so a ranking of metals is the calculation's, and may not hold in real contacts. The 25 electron barriers that were calculated at 0.6 eV or less, with 1.5 eV or more for holes, were 0.5 eV too low on average. About a fifth of the library was added after this comparison: most of its magnets, ordered alloys and semimetals, every crystal of over 24 atoms, and those with Pr, Nd or a noble gas. Eleven electron barriers with those metals, seven of them Cr's, were then 0.77 eV off, or 0.43 without Cr on BN, which was 2.2 eV too low. Three more were stopped unfinished.", "properties": {"electron barrier": {"bar": "missed, with an error in a change of substrate of 0.63 eV, against a bar of 0.40 and 1.31 for predicting no change", "least_change_taken_as_resolved": "0.65 eV"}, "hole barrier": {"bar": "missed, with an error in a change of substrate of 0.80 eV, against a bar of 0.40 and 1.71 for predicting no change", "least_change_taken_as_resolved": "0.8 eV"}}, "failed": {"a barrier's change between two metals on one substrate": "an error of 0.44 eV, against a bar of 0.40 and 0.38 for predicting no change", "work of separation": "an error in a change of 1.04 J/m², against a bar of 0.45 and 0.54 for predicting no change"}}, "known_limit": "Against measurements of liquid metals on crystals with a gap, this method's works of separation did worse than predicting no change. They are those of ideal, clean faces, and can be many times the measured ones, above all on diamond, SiC and nitrides. Our DFT code often warns that a k-mesh, which is shifted off Γ, lacks the crystal's symmetry. For 107 bulk crystals with that warning, the HSE06 gaps were within 0.1 eV of VASP's. Its effect on the slabs is untested.", "warnings": ["Nothing tests how far the two crystals would react in time, or whether this interface could be grown. Other faces, endings or oxygen contents can give very different values."], "substrate": {"formula": "Sc2S3", "space_group": "Fddd", "lattice_lengths_A": [7.385, 10.382, 22.053], "face": "(001)", "cells_in_the_ending": 1, "outer_planes_before_relaxing": "ScS₂, Sc₂S₂ at 1.8 Å", "on_the_relaxed_bare_face": "each element's outermost atom lies at a depth of 0.0 Å for S and 0.3 Å for Sc", "hse06_gap_eV": 1.93, "r2scan_rvv10_gap_without_spin_orbit_coupling_eV": 1.31, "spin_orbit_coupling_included": false, "bare_ionisation_energy_eV": 6.01, "bare_electron_affinity_eV": 4.08}, "film": {"formula": "CuSe2", "space_group": "Pnnm", "lattice_lengths_A": [5.006, 6.195, 3.737], "face": "(010)", "cells_in_the_ending": 1, "outer_planes_before_relaxing": "Se, Cu at 0.7 Å, Se at 1.4 Å", "on_the_relaxed_bare_face": "each element's outermost atom lies at a depth of 0.0 Å for Se and 0.9 Å for Cu", "note": "The lattice lengths are the unstrained crystal's, and the bare levels the strained film's.", "bare_work_function_eV": 5.25}, "fit": "2 cells of CuSe₂(010) on 1 of Sc₂S₃(001), with [10-1] along [110], in 38.3 Å² and 64 atoms; the film is strained by +3.7% and −1.2% in the plane and −1.5% along its normal", "values": {"electron_barrier_eV": 0.83, "hole_barrier_eV": 1.11, "work_of_separation_J_per_m2": 0.94, "shortest_distance_across_A": 2.41, "interface_dipole_eV": 0.35}, "standard_errors": {}, "definitions": {"electron_barrier_eV": "The substrate's conduction edge less the Fermi level.", "hole_barrier_eV": "The Fermi level less the substrate's valence edge.", "work_of_separation_J_per_m2": "The energy to part the interface into two relaxed slabs, with the film still strained.", "shortest_distance_across_A": "The shortest distance between an atom of the substrate and one of the film.", "interface_dipole_eV": "How far joining raises the film's levels against the substrate's, from where a common vacuum level puts them."}, "search": ["the learned potential PET-MAD, with D3's dispersion, relaxed 32 placings, and has a work of separation of 0.98 J/m² for this one", "Sc₂S₃ ends, before relaxing and in one cell of its face, in ScS₂, Sc₂S₂ at 1.8 Å", "CuSe₂ ends, before relaxing and in one cell of its face, in Se, Cu at 0.7 Å, Se at 1.4 Å"], "other_endings": [], "bonding": "shortest distance across 2.41 Å (Cu–S, the film's atom first); contacts within 1.17 times their covalent radii and 0.7 Å of both atoms' shortest: Cu–S 5.2 per nm² at 2.41–2.46 Å, Se–Sc 5.2 per nm² at 2.74 Å", "structure": {"cell_A": [[6.371, 0.0, 0.0], [2.09, 6.018, 0.0], [0.0, 0.0, 46.08]], "symbols": "Sc S S Sc S S Sc S S Sc Sc S S Sc S S Sc S S Sc Sc S S Sc S S Sc S S Sc Sc S S Sc S S Sc S S Sc Se Cu Se Se Cu Se Se Cu Se Se Cu Se Se Cu Se Se Cu Se Se Cu Se Se Cu Se", "substrate_atoms": 40, "positions_from_the_learned_potential_A": [[4.23, 3.01, 7.06], [6.2, 4.43, 6.79], [2.26, 1.59, 6.8], [7.41, 3.01, 8.53], [5.28, 1.5, 8.66], [3.17, 4.52, 8.66], [3.18, 0.0, 8.57], [2.13, 1.57, 10.4], [6.33, 4.45, 10.4], [4.23, 3.01, 10.51], [7.42, 3.01, 12.27], [3.16, 4.45, 12.33], [5.3, 1.57, 12.33], [6.37, 0.0, 14.07], [6.38, 4.47, 14.12], [2.08, 1.55, 14.12], [4.23, 3.01, 14.17], [5.36, 1.48, 15.91], [3.1, 4.54, 15.91], [7.42, 3.01, 15.96], [6.37, 0.0, 17.79], [2.05, 1.53, 17.85], [6.41, 4.49, 17.85], [3.19, 0.0, 19.58], [3.13, 4.56, 19.63], [5.33, 1.46, 19.63], [1.04, 3.01, 19.68], [6.34, 4.58, 21.42], [2.12, 1.44, 21.42], [6.37, 0.0, 21.48], [3.18, 0.0, 23.27], [5.29, 1.44, 23.36], [3.17, 4.57, 23.36], [4.24, 3.01, 25.15], [2.14, 1.5, 25.07], [6.32, 4.52, 25.07], [0.0, 0.0, 25.19], [3.22, 4.53, 26.94], [5.21, 1.46, 26.95], [5.27, 6.01, 26.8], [2.81, 4.26, 39.29], [6.95, 4.94, 38.37], [6.59, 2.42, 38.03], [7.72, 5.49, 36.13], [5.9, 1.93, 35.51], [6.17, 4.38, 34.78], [2.98, 4.38, 33.15], [6.91, 4.91, 32.43], [6.63, 2.44, 31.72], [7.68, 5.45, 30.1], [5.78, 1.85, 29.25], [6.15, 4.32, 28.75], [4.95, 1.25, 39.29], [2.72, 1.93, 38.37], [4.45, 5.43, 38.03], [3.49, 2.48, 36.13], [3.76, 4.94, 35.51], [1.94, 1.37, 34.78], [5.12, 1.37, 33.14], [2.68, 1.91, 32.44], [4.49, 5.45, 31.74], [3.44, 2.45, 30.1], [3.7, 4.89, 29.33], [1.86, 1.37, 28.75]], "relaxed_positions_A": [[4.23, 3.01, 7.06], [6.2, 4.43, 6.79], [2.26, 1.59, 6.8], [7.41, 3.01, 8.53], [5.28, 1.5, 8.66], [3.17, 4.52, 8.66], [3.18, 0.0, 8.57], [2.13, 1.57, 10.4], [6.33, 4.45, 10.4], [4.23, 3.01, 10.51], [7.42, 3.01, 12.27], [3.16, 4.45, 12.33], [5.3, 1.57, 12.33], [6.37, 0.0, 14.07], [6.38, 4.47, 14.12], [2.08, 1.55, 14.12], [4.23, 3.01, 14.17], [5.36, 1.48, 15.91], [3.1, 4.54, 15.91], [7.42, 3.01, 15.96], [6.37, 0.0, 17.79], [2.05, 1.53, 17.85], [6.41, 4.49, 17.85], [3.19, 0.0, 19.58], [3.13, 4.56, 19.63], [5.33, 1.46, 19.63], [1.04, 3.01, 19.68], [6.34, 4.58, 21.42], [2.12, 1.44, 21.42], [6.37, 0.0, 21.48], [3.19, 0.0, 23.26], [5.3, 1.45, 23.37], [3.17, 4.58, 23.37], [4.24, 3.02, 25.14], [2.15, 1.5, 25.07], [6.32, 4.53, 25.07], [0.01, 0.01, 25.19], [3.22, 4.54, 26.96], [5.22, 1.47, 26.96], [5.28, 6.02, 26.8], [2.82, 4.27, 39.28], [6.96, 4.95, 38.36], [6.6, 2.43, 38.02], [7.73, 5.5, 36.12], [5.91, 1.94, 35.51], [6.17, 4.39, 34.77], [2.98, 4.38, 33.16], [6.91, 4.9, 32.44], [6.61, 2.43, 31.74], [7.67, 5.45, 30.11], [5.76, 1.83, 29.28], [6.14, 4.31, 28.77], [4.96, 1.26, 39.28], [2.73, 1.94, 38.36], [4.46, 5.44, 38.02], [3.5, 2.49, 36.12], [3.77, 4.95, 35.51], [1.94, 1.38, 34.77], [5.11, 1.37, 33.15], [2.67, 1.9, 32.44], [4.48, 5.44, 31.74], [3.43, 2.44, 30.12], [3.69, 4.88, 29.35], [1.85, 1.37, 28.77]], "largest_force_eV_per_A": 0.044}, "run_times": ["structure search with the learned potential PET-MAD and D3 (64 atoms): 129 s on 16 vCPUs (AMD EPYC).", "r²SCAN+rVV10 potentials and edges of a bulk crystal in our DFT code (20 atoms): 6 s on 16 vCPUs (AMD EPYC).", "HSE06 band edges of a bulk crystal in our DFT code (20 atoms): 10 s on 60 vCPUs (AMD EPYC).", "r²SCAN+rVV10 relaxation of a slab in our DFT code, 3 runs (24 to 64 atoms): 22 to 247 s each on 16 vCPUs (AMD EPYC, Intel Xeon).", "r²SCAN+rVV10 single point of a slab in our DFT code, 3 runs (24 to 64 atoms): 35 to 181 s each on 16 vCPUs (Intel Xeon)."]}